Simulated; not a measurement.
{"material": "Fm-3m YB₁₂(100) on P4/nmm SrTiN₂(001)", "family": "metals on semiconductors and insulators", "design": {"substrate": "SrTiN2", "film": "YB12", "fit": 1}, "method": "One abrupt interface between two stoichiometric slabs in vacuum, at 0 K, with the film strained to the substrate. Indices are on the axes of each space group's standard setting. Each crystal was relaxed beforehand in r²SCAN+rVV10 in VASP. The learned potential PET-MAD ranked its faces and endings, and with D3 chose the arrangement, and but for magnetic metals and some other magnets set the film's thinning and inner displacements and each slab's far face, which DFT holds as they are. r²SCAN+rVV10 in our DFT code (PAW, 480 eV, dipole correction) relaxed up to 6 Å on each side of the interface, and the same atoms of each slab alone, for up to three pairs of endings. The values are those of the pair with the highest work of separation less the cost of its two cuts, which is the potential's less what the bare slabs gain in DFT. Band edges are those of the unstrained bulk crystals in HSE06, plus any spin–orbit shift from r²SCAN in VASP, lined up by the atoms' potentials in each slab's middle, and followed to the interface along any field there.", "check_against_measurements": {"summary": "The barriers were compared with published measurements on 249 pairs, whatever face was measured and with a pair's two barriers related by its measured gap, and were 0.45 eV off for electrons and 0.53 for holes (root mean square), with the largest misses on wide gaps. Their differences between two substrates under one metal beat predicting none, though for electrons only narrowly without the gaps of over 5 eV, but those between two metals on one substrate didn't: they were 0.44 eV off against 0.38, though 70% of those measured at 0.2 eV or more had the right sign. The works were compared with those of 62 pairs, mostly from liquid drops on ceramics or glass and then raised by 28% (the median by which the solid metals' calculated surface energies exceed their liquids' measured surface tensions), and were 0.76 J/m² too high on average, most of all on nitrides, SiC and diamond, and their differences were worse than predicting none (1.04 against 0.54 J/m²). The dipole is unchecked. Where two metals' barriers were calculated to differ by 0.65 eV or more, the measured difference was typically a third of that, so a ranking of metals is the calculation's, and may not hold in real contacts. The 25 electron barriers that were calculated at 0.6 eV or less, with 1.5 eV or more for holes, were 0.5 eV too low on average. About a fifth of the library was added after this comparison: most of its magnets, ordered alloys and semimetals, every crystal of over 24 atoms, and those with Pr, Nd or a noble gas. Eleven electron barriers with those metals, seven of them Cr's, were then 0.77 eV off, or 0.43 without Cr on BN, which was 2.2 eV too low. Three more were stopped unfinished.", "properties": {"electron barrier": {"bar": "missed, with an error in a change of substrate of 0.63 eV, against a bar of 0.40 and 1.31 for predicting no change", "least_change_taken_as_resolved": "0.65 eV"}, "hole barrier": {"bar": "missed, with an error in a change of substrate of 0.80 eV, against a bar of 0.40 and 1.71 for predicting no change", "least_change_taken_as_resolved": "0.8 eV"}}, "failed": {"a barrier's change between two metals on one substrate": "an error of 0.44 eV, against a bar of 0.40 and 0.38 for predicting no change", "work of separation": "an error in a change of 1.04 J/m², against a bar of 0.45 and 0.54 for predicting no change"}}, "known_limit": "Against measurements of liquid metals on crystals with a gap, this method's works of separation did worse than predicting no change. They are those of ideal, clean faces, and can be many times the measured ones, above all on diamond, SiC and nitrides.", "warnings": ["Nothing tests how far the two crystals would react in time, or whether this interface could be grown. Other faces, endings or oxygen contents can give very different values."], "caution": "Some of these results are doubtful; see the notes after them.", "substrate": {"formula": "SrTiN2", "space_group": "P4/nmm", "lattice_lengths_A": [3.877, 3.877, 7.692], "face": "(001)", "cells_in_the_ending": 1, "outer_planes_before_relaxing": "SrN, Ti at 1.9 Å, N₂ at 2.6 Å", "on_the_relaxed_bare_face": "each element's outermost atom lies at a depth of 0.0 Å for Sr, 0.1 Å for N and 1.9 Å for Ti", "hse06_gap_eV": 1.92, "r2scan_rvv10_gap_without_spin_orbit_coupling_eV": 1.15, "spin_orbit_coupling_included": true, "bare_ionisation_energy_eV": 3.2, "bare_electron_affinity_eV": 1.29}, "film": {"formula": "YB12", "space_group": "Fm-3m", "lattice_lengths_A": [7.488, 7.488, 7.488], "face": "(100)", "cells_in_the_ending": 1, "outer_planes_before_relaxing": "B₄, B₄ at 1.2 Å, YB₄ at 2.5 Å", "on_the_relaxed_bare_face": "each element's outermost atom lies at a depth of 0.0 Å for B and 2.5 Å for Y", "note": "The lattice lengths are the unstrained crystal's, and the bare levels the strained film's.", "bare_work_function_eV": 5.37}, "fit": "1 cell of YB₁₂(100) on 2 of SrTiN₂(001), with [01-1] along [110], in 30.1 Å² and 87 atoms; the film is strained by +3.6% and +3.6% in the plane and −1.7% along its normal", "values": {"electron_barrier_eV": -0.05, "hole_barrier_eV": 1.97, "work_of_separation_J_per_m2": 2.35, "shortest_distance_across_A": 1.46, "interface_dipole_eV": 4.13}, "standard_errors": {"electron_barrier_eV": 0.2, "hole_barrier_eV": 0.2, "interface_dipole_eV": 0.2}, "definitions": {"electron_barrier_eV": "The substrate's conduction edge less the Fermi level.", "hole_barrier_eV": "The Fermi level less the substrate's valence edge.", "work_of_separation_J_per_m2": "The energy to part the interface into two relaxed slabs, with the film still strained.", "shortest_distance_across_A": "The shortest distance between an atom of the substrate and one of the film.", "interface_dipole_eV": "How far joining raises the film's levels against the substrate's, from where a common vacuum level puts them.", "standard_errors": "Rough allowances for tied endings, a field in a slab, charge in r²SCAN's bands or a semimetal's gap on the k-mesh. They aren't statistical, and leave out the method's own error."}, "search": ["the learned potential PET-MAD, with D3's dispersion, relaxed 32 placings of 2 pairs of endings, and has a work of separation of 2.54 J/m² for this one", "SrTiN₂ ends, before relaxing and in one cell of its face, in SrN, Ti at 1.9 Å, N₂ at 2.6 Å", "YB₁₂ ends, before relaxing and in one cell of its face, in B₄, B₄ at 1.2 Å, YB₄ at 2.5 Å"], "other_endings": ["in the same DFT with YB₁₂ ending in YB₄, B₄ at 1.3 Å, B₄ at 2.5 Å, which ranks 1.19 J/m² behind: electron barrier 0.59 eV, hole barrier 1.32 eV, dipole +1.78 eV and work of separation 1.13 J/m², with a bare work function of 3.66 eV for YB₁₂ and Y–N nearest across (its joined cell's furthest atom, of B, moved 0.41 Å)"], "bonding": "shortest distance across 1.46 Å (B–N, the film's atom first); contacts within 1.17 times their covalent radii and 0.7 Å of both atoms' shortest: B–N 6.7 per nm² at 1.46 Å, B–Sr 13.3 per nm² at 2.56–3.03 Å", "structure": {"cell_A": [[3.877, 3.877, 0.0], [-3.877, 3.877, 0.0], [0.0, 0.0, 46.08]], "symbols": "Sr N Ti N N Ti N Sr Sr N Ti N N Ti N Sr Sr N Ti N N Ti N Sr Sr N Ti N N Ti N Sr Sr N Ti N N Ti N Sr Sr N Ti N N Ti N Sr Y B B B B B B B B B B B B Y B B B B B B B B B B B B Y B B B B B B B B B B B B", "substrate_atoms": 48, "positions_from_the_learned_potential_A": [[0.01, 1.94, 7.03], [-1.93, 3.88, 7.19], [-1.94, 3.88, 9.01], [3.87, 3.88, 9.67], [1.93, 1.94, 9.67], [-0.0, 1.94, 10.32], [0.0, 1.94, 12.15], [-1.94, 3.88, 12.26], [0.0, 1.94, 14.75], [-1.94, 3.88, 14.85], [-1.94, 3.88, 16.68], [0.0, 0.0, 17.35], [1.94, 1.94, 17.35], [0.0, 1.94, 18.02], [0.0, 1.94, 19.84], [-1.94, 3.88, 19.95], [0.0, 1.94, 22.44], [-1.94, 3.88, 22.55], [-1.94, 3.9, 24.37], [-0.0, 0.01, 25.07], [1.94, 1.94, 25.21], [-0.07, 1.95, 25.7], [-0.19, 1.95, 27.55], [-1.93, 4.1, 27.64], [0.01, 5.82, 7.03], [1.94, 3.88, 7.19], [1.94, 3.88, 9.01], [-0.0, 3.88, 9.67], [1.93, 5.82, 9.67], [-0.0, 5.82, 10.32], [-0.0, 5.82, 12.15], [1.94, 3.88, 12.26], [-0.0, 5.82, 14.75], [1.94, 3.88, 14.85], [1.94, 3.88, 16.68], [0.0, 3.88, 17.35], [-1.94, 1.94, 17.35], [-0.0, 5.82, 18.02], [-0.0, 5.82, 19.84], [1.94, 3.88, 19.95], [-0.0, 5.82, 22.44], [1.94, 3.88, 22.55], [1.94, 3.86, 24.37], [-0.0, 3.88, 25.07], [-1.94, 1.94, 24.9], [0.07, 5.82, 25.7], [0.19, 5.81, 27.54], [1.94, 3.66, 27.64], [1.93, 5.82, 39.05], [0.57, 3.32, 39.03], [-0.57, 4.46, 39.02], [0.56, 0.58, 39.02], [3.3, 3.32, 39.03], [-0.6, 5.83, 37.99], [0.59, 1.95, 38.0], [-1.94, 4.48, 38.0], [1.93, 3.29, 37.99], [0.63, 5.83, 36.72], [-0.64, 1.95, 36.72], [-1.94, 3.25, 36.72], [1.93, 4.53, 36.72], [1.93, 1.95, 35.55], [-3.27, 3.28, 35.5], [-0.62, 0.62, 35.5], [0.61, 4.5, 35.5], [-0.62, 3.28, 35.5], [-0.64, 1.95, 34.29], [0.63, 5.83, 34.28], [1.93, 4.52, 34.28], [-1.94, 3.26, 34.29], [0.61, 1.95, 33.04], [-0.61, 5.83, 33.04], [1.93, 3.22, 33.03], [-1.94, 4.56, 33.03], [-1.94, 1.95, 32.08], [0.59, 3.23, 31.77], [-0.6, 4.55, 31.77], [0.59, 0.67, 31.78], [-0.6, 7.1, 31.78], [-0.98, 5.83, 30.23], [0.97, 1.95, 30.23], [-1.95, 4.33, 30.6], [1.94, 3.45, 30.6], [0.35, 5.87, 28.99], [-0.35, 1.9, 29.0], [-2.04, 2.75, 29.78], [2.01, 5.04, 29.77]], "relaxed_positions_A": [[0.01, 1.94, 7.03], [-1.93, 3.88, 7.19], [-1.94, 3.88, 9.01], [3.87, 3.88, 9.67], [1.93, 1.94, 9.67], [-0.0, 1.94, 10.32], [0.0, 1.94, 12.15], [-1.94, 3.88, 12.26], [0.0, 1.94, 14.75], [-1.94, 3.88, 14.85], [-1.94, 3.88, 16.68], [0.0, 0.0, 17.35], [1.94, 1.94, 17.35], [0.0, 1.94, 18.02], [0.0, 1.94, 19.84], [-1.94, 3.88, 19.95], [0.0, 1.94, 22.44], [-1.94, 3.88, 22.55], [-1.93, 3.88, 24.37], [0.0, 0.0, 25.01], [1.94, 1.94, 25.09], [-0.03, 1.92, 25.68], [-0.07, 1.92, 27.57], [-1.91, 4.01, 27.59], [0.01, 5.82, 7.03], [1.94, 3.88, 7.19], [1.94, 3.88, 9.01], [-0.0, 3.88, 9.67], [1.93, 5.82, 9.67], [-0.0, 5.82, 10.32], [0.0, 5.82, 12.15], [1.94, 3.88, 12.26], [0.0, 5.82, 14.75], [1.94, 3.88, 14.85], [1.94, 3.88, 16.68], [0.0, 3.88, 17.35], [-1.94, 1.94, 17.35], [0.0, 5.82, 18.02], [0.0, 5.82, 19.84], [1.94, 3.88, 19.95], [0.0, 5.82, 22.44], [1.94, 3.88, 22.55], [1.93, 3.87, 24.37], [-0.0, 3.87, 25.07], [-1.94, 1.94, 24.98], [0.03, 5.83, 25.68], [0.07, 5.83, 27.56], [1.92, 3.74, 27.61], [1.94, 5.83, 39.08], [0.58, 3.33, 39.05], [-0.56, 4.47, 39.05], [0.57, 0.59, 39.05], [3.3, 3.32, 39.06], [-0.6, 5.84, 38.02], [0.6, 1.96, 38.02], [-1.94, 4.49, 38.03], [1.94, 3.3, 38.02], [0.63, 5.84, 36.75], [-0.63, 1.96, 36.75], [-1.94, 3.26, 36.75], [1.94, 4.53, 36.75], [1.94, 1.96, 35.57], [-3.26, 3.28, 35.53], [-0.61, 0.63, 35.53], [0.62, 4.51, 35.53], [-0.61, 3.28, 35.53], [-0.63, 1.96, 34.31], [0.64, 5.83, 34.31], [1.94, 4.53, 34.31], [-1.94, 3.27, 34.32], [0.61, 1.97, 33.05], [-0.6, 5.83, 33.05], [1.93, 3.24, 33.07], [-1.93, 4.56, 33.08], [-1.93, 1.96, 32.1], [0.6, 3.26, 31.78], [-0.61, 4.55, 31.78], [0.61, 0.66, 31.81], [-0.61, 7.13, 31.81], [-0.98, 5.83, 30.29], [0.97, 1.97, 30.3], [-1.96, 4.33, 30.6], [1.95, 3.48, 30.6], [0.25, 5.97, 29.0], [-0.25, 1.79, 29.01], [-2.21, 2.75, 29.8], [2.15, 5.07, 29.78]], "largest_force_eV_per_A": 0.051}, "notes_on_the_results": {"warnings": ["The Fermi level has reached r²SCAN's own conduction band, whose carriers hold it back, so the barriers are less sure. The edges are read just behind the relaxed atoms.", "A negative barrier's size isn't reliable, since the edges were corrected after the charge had settled, and the k-mesh misses the band's extremum. It means that there is little or no barrier, and that the other is about the gap."]}, "run_times": ["structure search with the learned potential PET-MAD and D3 (87 atoms): 239 s on 16 vCPUs (AMD EPYC).", "r²SCAN+rVV10 potentials and edges of a bulk crystal in our DFT code (8 atoms): 14 s on 16 vCPUs (AMD EPYC).", "HSE06 band edges of a bulk crystal in our DFT code (8 atoms): 4 s on 16 vCPUs (AMD EPYC).", "r²SCAN+rVV10 relaxation of a slab in our DFT code, 5 runs (39 to 87 atoms): 47 to 489 s each on 16 vCPUs (AMD EPYC).", "r²SCAN+rVV10 single point of a slab in our DFT code, 5 runs (39 to 87 atoms): 18 to 113 s each on 16 vCPUs (AMD EPYC, Intel Xeon)."]}